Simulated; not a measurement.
{"material": "C2/c CaAl₄O₇(110) on Fd-3m Ge(111)", "family": "junctions of semiconductors and insulators", "design": {"substrate": "Ge", "film": "CaAl4O7", "fit": 1}, "method": "One abrupt interface between two stoichiometric slabs in vacuum, at 0 K, with the film strained to the substrate. Indices are on the axes of each space group's standard setting. Each crystal was relaxed beforehand in r²SCAN+rVV10 in VASP. The learned potential PET-MAD ranked its faces and endings, and with D3 chose the arrangement, and but for magnetic metals and some other magnets set the film's thinning and inner displacements and each slab's far face, which DFT holds as they are. r²SCAN+rVV10 in our DFT code (PAW, 480 eV, dipole correction) relaxed up to 6 Å on each side of the interface, and the same atoms of each slab alone, for up to three pairs of endings. The values are those of the pair with the highest work of separation less the cost of its two cuts, which is the potential's less what the bare slabs gain in DFT. Band edges are those of the unstrained bulk crystals in HSE06, plus any spin–orbit shift from r²SCAN in VASP, lined up by the atoms' potentials in each slab's middle, and followed to the interface along any field there.", "check_against_measurements": {"summary": "The valence offsets were compared with published measurements on 103 pairs, whatever face was measured, and the conduction offsets on 40, many of them derived from measured gaps. They were 0.91 and 0.93 eV off (root mean square). Half of the valence offsets were within 0.38 eV, but 19 missed by over 1 eV, and the worst by 3.9 eV. Sorted afterwards, those with a face that is said to be made neutral by a partly filled plane, or with a warning of a field, did no better than predicting no change, and those with a gap of over 6 eV were about 1.2 eV off. The work and the dipole are unchecked. About a fifth of the library was added after this comparison: most of its magnets, ordered alloys and semimetals, every crystal of over 24 atoms, and those with Pr, Nd or a noble gas.", "properties": {"valence offset": {"bar": "missed, with a mean error in a change of 0.92 eV, against a bar of 0.35 and 1.76 for predicting no change", "least_change_taken_as_resolved": "0.95 eV"}, "conduction offset": {"bar": "missed, with a mean error in a change of 0.70 eV, against a bar of 0.35 and 1.42 for predicting no change", "least_change_taken_as_resolved": "0.95 eV"}}}, "known_limit": "Our DFT code often warns that a k-mesh, which is shifted off Γ, lacks the crystal's symmetry. For 107 bulk crystals with that warning, the HSE06 gaps were within 0.1 eV of VASP's. Its effect on the slabs is untested.", "warnings": ["Nothing tests how far the two crystals would react in time, or whether this interface could be grown. Other faces, endings or oxygen contents can give very different values."], "substrate": {"formula": "Ge", "space_group": "Fd-3m", "lattice_lengths_A": [5.658, 5.658, 5.658], "face": "(111)", "cells_in_the_ending": 1, "outer_planes_before_relaxing": "Ge, Ge at 0.8 Å", "hse06_gap_eV": 0.67, "r2scan_rvv10_gap_without_spin_orbit_coupling_eV": 0.44, "spin_orbit_coupling_included": true, "bare_ionisation_energy_eV": 4.82, "bare_electron_affinity_eV": 4.15}, "film": {"formula": "CaAl4O7", "space_group": "C2/c", "lattice_lengths_A": [12.825, 8.862, 5.441], "face": "(110)", "cells_in_the_ending": 1, "outer_planes_before_relaxing": "AlO, O₂ at 0.6 Å, Ca at 0.9 Å, AlO at 1.3 Å", "on_the_relaxed_bare_face": "each element's outermost atom lies at a depth of 0.0 Å for O, 0.5 Å for Al and 1.0 Å for Ca", "note": "The lattice lengths are the unstrained crystal's, and the bare levels the strained film's.", "hse06_gap_eV": 5.88, "r2scan_rvv10_gap_without_spin_orbit_coupling_eV": 4.73, "spin_orbit_coupling_included": false, "bare_ionisation_energy_eV": 7.48, "bare_electron_affinity_eV": 1.6}, "fit": "2 cells of CaAl₄O₇(110) on 6 of Ge(111), with [1-10] along [10-1], in 83.2 Å² and 234 atoms; the film is strained by +4.2% and −3.2% in the plane and −0.7% along its normal", "values": {"valence_offset_eV": -4.27, "conduction_offset_eV": 0.93, "work_of_separation_J_per_m2": 1.39, "shortest_distance_across_A": 1.9, "interface_dipole_eV": -1.62, "alignment": "straddling (type I), with the lower conduction edge in Ge and the higher valence edge in Ge"}, "standard_errors": {}, "definitions": {"valence_offset_eV": "The film's valence edge less the substrate's.", "conduction_offset_eV": "The film's conduction edge less the substrate's.", "work_of_separation_J_per_m2": "The energy to part the interface into two relaxed slabs, with the film still strained.", "shortest_distance_across_A": "The shortest distance between an atom of the substrate and one of the film.", "interface_dipole_eV": "How far joining raises the film's levels against the substrate's, from where a common vacuum level puts them."}, "search": ["the learned potential PET-MAD, with D3's dispersion, relaxed 32 placings, and has a work of separation of 1.43 J/m² for this one", "Ge ends, before relaxing and in one cell of its face, in Ge, Ge at 0.8 Å", "CaAl₄O₇ ends, before relaxing and in one cell of its face, in AlO, O₂ at 0.6 Å, Ca at 0.9 Å, AlO at 1.3 Å", "the far face of Ge, away from the interface, is capped with hydrogen, which the count of atoms includes"], "other_endings": [], "bonding": "shortest distance across 1.90 Å (O–Ge, the film's atom first); contacts within 1.17 times their covalent radii and 0.7 Å of both atoms' shortest: O–Ge 3.6 per nm² at 1.90–2.05 Å, Al–Ge 2.4 per nm² at 2.39–2.44 Å, Ca–Ge 1.2 per nm² at 2.89 Å", "structure": {"cell_A": [[-8.002, 0.0, 0.0], [2.0, -10.394, 0.0], [0.0, 0.0, 57.6]], "symbols": "Ge Ge Ge Ge Ge Ge Ge Ge Ge Ge Ge Ge Ge Ge H Ge Ge Ge Ge Ge Ge Ge Ge Ge Ge Ge Ge Ge Ge H Ge Ge Ge Ge Ge Ge Ge Ge Ge Ge Ge Ge Ge Ge H Ge Ge Ge Ge Ge Ge Ge Ge Ge Ge Ge Ge Ge Ge H Ge Ge Ge Ge Ge Ge Ge Ge Ge Ge Ge Ge Ge Ge H Ge Ge Ge Ge Ge Ge Ge Ge Ge Ge Ge Ge Ge Ge H O Al O O Ca Al O Al O O Al O O Al O O Al O Al Ca O O Al O O Al O O Ca Al O Al O O Al O O Al O O Al O Al Ca O O Al O O Al O O Ca Al O Al O O Al O O Al O O Al O Al Ca O O Al O O Al O O Ca Al O Al O O Al O O Al O O Al O Al Ca O O Al O O Al O O Ca Al O Al O O Al O O Al O O Al O Al Ca O O Al O O Al O O Ca Al O Al O O Al O O Al O O Al O Al Ca O O Al O", "substrate_atoms": 90, "positions_from_the_learned_potential_A": [[-1.99, -5.77, 8.21], [-3.99, -4.62, 8.99], [-3.99, -4.62, 11.43], [-3.99, -6.93, 12.25], [-4.0, -6.93, 14.7], [-2.0, -5.77, 15.52], [-2.0, -5.77, 17.97], [-4.0, -4.62, 18.79], [-4.0, -4.62, 21.24], [-4.0, -6.93, 22.05], [-4.05, -6.92, 24.52], [-2.01, -5.77, 25.31], [-2.12, -5.88, 27.75], [-3.96, -4.51, 28.58], [-1.99, -5.77, 6.67], [-3.99, -2.31, 8.21], [-5.99, -1.15, 8.99], [-5.99, -1.15, 11.43], [-5.99, -3.46, 12.25], [-6.0, -3.46, 14.7], [-4.0, -2.31, 15.52], [-4.0, -2.31, 17.97], [-6.0, -1.15, 18.79], [-6.0, -1.15, 21.24], [-6.0, -3.46, 22.05], [-5.99, -3.44, 24.55], [-3.94, -2.26, 25.25], [-3.74, -2.24, 27.67], [-5.83, -1.24, 28.46], [-3.99, -2.31, 6.67], [-5.99, -5.77, 8.21], [0.01, -4.62, 8.99], [0.01, -4.62, 11.43], [0.01, -6.93, 12.25], [-0.0, -6.93, 14.7], [-6.0, -5.77, 15.52], [-6.0, -5.77, 17.97], [0.0, -4.62, 18.79], [0.0, -4.62, 21.24], [-0.0, -6.93, 22.05], [0.0, -6.92, 24.5], [-6.03, -5.74, 25.41], [-5.98, -5.76, 27.89], [-0.16, -4.92, 28.84], [-5.99, -5.77, 6.67], [0.01, -2.31, 8.21], [-1.99, -1.15, 8.99], [-1.99, -1.15, 11.43], [-1.99, -3.46, 12.25], [-2.0, -3.46, 14.7], [-0.0, -2.31, 15.52], [-0.0, -2.31, 17.97], [-2.0, -1.15, 18.79], [-2.0, -1.15, 21.24], [-2.0, -3.46, 22.05], [-1.96, -3.47, 24.5], [0.01, -2.35, 25.51], [0.02, -2.43, 28.08], [-1.81, -0.89, 28.77], [0.01, -2.31, 6.67], [0.01, -9.24, 8.21], [-1.99, -8.08, 8.99], [-1.99, -8.08, 11.43], [-1.99, -10.39, 12.25], [-4.0, -0.0, 14.7], [-0.0, -9.24, 15.52], [-0.0, -9.24, 17.97], [-2.0, -8.08, 18.79], [-2.0, -8.08, 21.24], [-4.0, -0.0, 22.05], [-2.02, -10.36, 24.47], [-0.0, -9.26, 25.25], [0.09, -9.11, 27.65], [-2.04, -8.22, 28.39], [0.01, -9.24, 6.67], [-3.99, -9.24, 8.21], [-5.99, -8.08, 8.99], [-5.99, -8.08, 11.43], [-5.99, -10.39, 12.25], [0.0, 0.0, 14.7], [-4.0, -9.24, 15.52], [-4.0, -9.24, 17.97], [-6.0, -8.08, 18.79], [-6.0, -8.08, 21.24], [0.0, 0.0, 22.05], [-0.03, -0.07, 24.5], [-4.06, -9.27, 25.28], [-4.13, -9.25, 27.71], [-6.03, -8.04, 28.75], [-3.99, -9.24, 6.67], [-0.7, -0.45, 50.93], [-0.59, -4.34, 50.42], [-4.57, -1.82, 50.29], [0.33, -2.97, 50.07], [-5.44, -3.73, 49.91], [-0.3, -1.44, 49.55], [-1.06, -9.8, 49.56], [-3.58, -1.13, 49.12], [-1.93, -1.87, 48.8], [-7.18, -0.46, 48.64], [-2.35, -3.5, 48.15], [-4.08, -3.54, 47.94], [-4.3, -0.85, 47.52], [-6.06, -0.76, 47.36], [-1.23, -3.83, 46.88], [-6.48, -2.44, 46.81], [-4.93, -3.23, 46.44], [-4.4, -10.1, 45.96], [-0.04, -2.89, 46.01], [-2.84, -0.53, 45.59], [-0.67, -1.38, 45.42], [-4.05, -2.49, 45.16], [-7.66, -0.1, 44.76], [0.38, -3.86, 44.61], [-1.54, -9.69, 43.77], [-3.5, -3.05, 43.62], [-7.11, -0.66, 43.22], [-2.49, -1.77, 42.96], [-0.32, -2.62, 42.79], [-3.1, -0.25, 42.37], [-4.77, -3.45, 42.42], [-4.24, -10.32, 41.92], [-4.67, -0.7, 41.58], [0.09, -9.69, 41.52], [-5.09, -2.36, 41.04], [-6.84, -2.3, 40.84], [-5.08, -10.03, 40.41], [1.17, -9.98, 40.2], [-4.01, -2.65, 39.72], [-1.24, -1.25, 39.66], [0.33, -2.03, 39.32], [-0.15, -3.69, 38.83], [-2.82, -1.7, 38.87], [-3.6, -9.72, 38.45], [-3.43, -0.18, 38.28], [-6.81, -1.28, 38.02], [-1.42, -4.09, 37.62], [-2.38, -2.65, 37.47], [-5.3, -3.29, 36.63], [-6.25, -1.85, 36.48], [0.14, -9.86, 36.08], [-5.24, -0.57, 35.82], [-3.07, -1.42, 35.65], [-4.85, -4.24, 35.25], [-7.53, -2.23, 35.27], [0.01, -3.92, 34.81], [-5.44, -9.86, 34.43], [-3.64, -3.31, 34.4], [0.16, -1.14, 33.92], [-1.56, -1.13, 33.55], [-0.82, -3.64, 33.28], [-2.57, -3.66, 33.09], [-6.75, -1.41, 32.6], [-3.92, -0.12, 32.41], [-2.41, -0.98, 32.03], [-2.96, -2.64, 31.67], [-5.53, -0.55, 31.71], [-7.35, -3.35, 31.52], [-5.31, -4.22, 31.58], [-1.56, -0.44, 30.6], [-4.28, -3.19, 30.62], [-5.29, -1.7, 30.34], [0.3, -5.65, 50.93], [0.41, -9.54, 50.42], [-3.57, -7.02, 50.29], [1.33, -8.17, 50.07], [-4.44, -8.93, 49.91], [0.7, -6.64, 49.55], [-2.06, -4.6, 49.56], [-2.58, -6.33, 49.12], [-0.93, -7.07, 48.8], [-6.18, -5.65, 48.64], [-1.35, -8.7, 48.15], [-3.08, -8.73, 47.94], [-3.3, -6.04, 47.52], [-5.06, -5.96, 47.36], [-0.23, -9.02, 46.88], [-5.48, -7.63, 46.81], [-3.93, -8.42, 46.44], [-5.4, -4.9, 45.96], [0.96, -8.09, 46.01], [-1.84, -5.73, 45.59], [0.33, -6.57, 45.42], [-3.05, -7.68, 45.16], [-6.66, -5.3, 44.76], [1.38, -9.05, 44.61], [-2.54, -4.49, 43.77], [-2.5, -8.25, 43.62], [-6.11, -5.86, 43.22], [-1.49, -6.97, 42.96], [0.68, -7.82, 42.79], [-2.1, -5.44, 42.37], [-3.77, -8.65, 42.42], [-5.24, -5.12, 41.92], [-3.67, -5.9, 41.58], [-0.91, -4.49, 41.52], [-4.09, -7.56, 41.04], [-5.84, -7.5, 40.84], [-6.08, -4.84, 40.41], [0.17, -4.78, 40.2], [-3.01, -7.85, 39.72], [-0.24, -6.44, 39.66], [1.33, -7.22, 39.32], [0.85, -8.89, 38.83], [-1.82, -6.9, 38.87], [-4.6, -4.52, 38.45], [-2.43, -5.37, 38.28], [-5.81, -6.48, 38.02], [-0.42, -9.29, 37.62], [-1.38, -7.85, 37.47], [-4.3, -8.49, 36.63], [-5.25, -7.05, 36.48], [-0.86, -4.66, 36.08], [-4.24, -5.77, 35.82], [-2.07, -6.62, 35.65], [-3.85, -9.44, 35.24], [-6.56, -7.42, 35.32], [1.01, -9.07, 34.83], [-6.41, -4.68, 34.43], [-2.63, -8.56, 34.36], [1.19, -6.35, 33.92], [-0.52, -6.25, 33.59], [0.19, -8.88, 33.3], [-1.54, -8.85, 33.06], [-5.69, -6.82, 32.69], [-2.92, -5.31, 32.51], [-1.33, -6.03, 32.04], [-1.78, -7.73, 31.72], [-4.56, -5.8, 31.84], [-6.22, -8.78, 31.56], [-4.07, -9.41, 31.19], [-0.47, -5.19, 30.71], [-3.1, -8.08, 30.55], [-4.11, -6.71, 30.47]], "relaxed_positions_A": [[-1.99, -5.77, 8.21], [-3.99, -4.62, 8.99], [-3.99, -4.62, 11.43], [-3.99, -6.93, 12.25], [-4.0, -6.93, 14.7], [-2.0, -5.77, 15.52], [-2.0, -5.77, 17.97], [-4.0, -4.62, 18.79], [-4.0, -4.62, 21.24], [-4.0, -6.93, 22.05], [-4.05, -6.93, 24.54], [-2.02, -5.79, 25.32], [-2.13, -5.9, 27.76], [-3.94, -4.52, 28.6], [-1.99, -5.77, 6.67], [-3.99, -2.31, 8.21], [-5.99, -1.15, 8.99], [-5.99, -1.15, 11.43], [-5.99, -3.46, 12.25], [-6.0, -3.46, 14.7], [-4.0, -2.31, 15.52], [-4.0, -2.31, 17.97], [-6.0, -1.15, 18.79], [-6.0, -1.15, 21.24], [-6.0, -3.46, 22.05], [-5.98, -3.45, 24.55], [-3.93, -2.24, 25.23], [-3.74, -2.26, 27.65], [-5.83, -1.27, 28.41], [-3.99, -2.31, 6.67], [-5.99, -5.77, 8.21], [0.01, -4.62, 8.99], [0.01, -4.62, 11.43], [0.01, -6.93, 12.25], [0.0, -6.93, 14.7], [-6.0, -5.77, 15.52], [-6.0, -5.77, 17.97], [0.0, -4.62, 18.79], [0.0, -4.62, 21.24], [0.0, -6.93, 22.05], [0.0, -6.91, 24.51], [-6.04, -5.74, 25.42], [-5.96, -5.76, 27.9], [-0.16, -4.94, 28.82], [-5.99, -5.77, 6.67], [0.01, -2.31, 8.21], [-1.99, -1.15, 8.99], [-1.99, -1.15, 11.43], [-1.99, -3.46, 12.25], [-2.0, -3.46, 14.7], [0.0, -2.31, 15.52], [0.0, -2.31, 17.97], [-2.0, -1.15, 18.79], [-2.0, -1.15, 21.24], [-2.0, -3.46, 22.05], [-1.96, -3.48, 24.51], [0.0, -2.35, 25.47], [0.01, -2.45, 28.09], [-1.81, -0.88, 28.75], [0.01, -2.31, 6.67], [0.01, -9.24, 8.21], [-1.99, -8.08, 8.99], [-1.99, -8.08, 11.43], [-1.99, -10.39, 12.25], [-4.0, 0.0, 14.7], [0.0, -9.24, 15.52], [0.0, -9.24, 17.97], [-2.0, -8.08, 18.79], [-2.0, -8.08, 21.24], [-4.0, 0.0, 22.05], [-2.03, -10.35, 24.46], [-0.01, -9.25, 25.24], [0.09, -9.1, 27.64], [-2.04, -8.26, 28.41], [0.01, -9.24, 6.67], [-3.99, -9.24, 8.21], [-5.99, -8.08, 8.99], [-5.99, -8.08, 11.43], [-5.99, -10.39, 12.25], [0.0, 0.0, 14.7], [-4.0, -9.24, 15.52], [-4.0, -9.24, 17.97], [-6.0, -8.08, 18.79], [-6.0, -8.08, 21.24], [0.0, 0.0, 22.05], [-0.04, -0.06, 24.5], [-4.07, -9.29, 25.28], [-4.14, -9.26, 27.7], [-6.04, -8.03, 28.76], [-3.99, -9.24, 6.67], [-0.69, -0.45, 50.92], [-0.59, -4.33, 50.4], [-4.56, -1.82, 50.27], [0.34, -2.97, 50.06], [-5.44, -3.73, 49.9], [-0.3, -1.43, 49.54], [-1.05, -9.8, 49.54], [-3.57, -1.13, 49.11], [-1.92, -1.87, 48.79], [-7.18, -0.45, 48.63], [-2.35, -3.5, 48.14], [-4.08, -3.53, 47.93], [-4.29, -0.84, 47.51], [-6.05, -0.76, 47.35], [-1.23, -3.82, 46.87], [-6.48, -2.43, 46.8], [-4.93, -3.22, 46.43], [-4.39, -10.09, 45.95], [-0.04, -2.89, 46.0], [-2.84, -0.52, 45.58], [-0.67, -1.37, 45.41], [-4.05, -2.48, 45.15], [-7.66, -0.1, 44.75], [0.39, -3.85, 44.6], [-1.54, -9.69, 43.76], [-3.49, -3.05, 43.61], [-7.1, -0.66, 43.21], [-2.48, -1.77, 42.95], [-0.31, -2.62, 42.78], [-3.09, -0.24, 42.36], [-4.76, -3.45, 42.4], [-4.24, -10.31, 41.91], [-4.67, -0.7, 41.57], [0.1, -9.69, 41.51], [-5.08, -2.36, 41.03], [-6.83, -2.3, 40.83], [-5.08, -10.03, 40.39], [1.18, -9.97, 40.18], [-4.0, -2.65, 39.71], [-1.24, -1.24, 39.65], [0.33, -2.02, 39.31], [-0.14, -3.69, 38.81], [-2.81, -1.7, 38.86], [-3.59, -9.72, 38.44], [-3.42, -0.17, 38.27], [-6.8, -1.28, 38.01], [-1.41, -4.09, 37.61], [-2.37, -2.65, 37.46], [-5.29, -3.29, 36.62], [-6.25, -1.85, 36.47], [0.14, -9.85, 36.07], [-5.24, -0.57, 35.81], [-3.07, -1.42, 35.64], [-4.84, -4.24, 35.23], [-7.53, -2.23, 35.27], [0.02, -3.92, 34.78], [-5.43, -9.87, 34.43], [-3.61, -3.31, 34.41], [0.15, -1.15, 33.9], [-1.57, -1.08, 33.56], [-0.8, -3.58, 33.26], [-2.55, -3.64, 33.08], [-6.75, -1.41, 32.59], [-3.92, -0.11, 32.41], [-2.4, -0.96, 32.02], [-2.95, -2.62, 31.68], [-5.52, -0.55, 31.7], [-7.33, -3.33, 31.47], [-5.29, -4.21, 31.62], [-1.58, -0.42, 30.58], [-4.28, -3.19, 30.62], [-5.3, -1.71, 30.35], [0.31, -5.64, 50.92], [0.41, -9.53, 50.4], [-3.56, -7.02, 50.27], [1.34, -8.17, 50.06], [-4.44, -8.93, 49.9], [0.7, -6.63, 49.54], [-2.05, -4.6, 49.54], [-2.57, -6.33, 49.11], [-0.92, -7.07, 48.79], [-6.18, -5.65, 48.63], [-1.35, -8.7, 48.14], [-3.08, -8.73, 47.93], [-3.29, -6.04, 47.51], [-5.05, -5.96, 47.35], [-0.23, -9.02, 46.87], [-5.48, -7.63, 46.8], [-3.92, -8.42, 46.43], [-5.39, -4.9, 45.95], [0.96, -8.08, 46.0], [-1.84, -5.72, 45.58], [0.33, -6.57, 45.41], [-3.05, -7.68, 45.15], [-6.66, -5.29, 44.75], [1.39, -9.05, 44.6], [-2.54, -4.49, 43.76], [-2.49, -8.25, 43.61], [-6.1, -5.86, 43.21], [-1.48, -6.97, 42.95], [0.69, -7.82, 42.78], [-2.09, -5.44, 42.36], [-3.76, -8.65, 42.4], [-5.24, -5.12, 41.91], [-3.67, -5.89, 41.57], [-0.9, -4.49, 41.51], [-4.08, -7.56, 41.03], [-5.83, -7.49, 40.83], [-6.08, -4.83, 40.39], [0.18, -4.78, 40.18], [-3.0, -7.85, 39.71], [-0.24, -6.44, 39.65], [1.33, -7.22, 39.31], [0.86, -8.89, 38.81], [-1.81, -6.89, 38.86], [-4.59, -4.52, 38.44], [-2.42, -5.37, 38.27], [-5.8, -6.48, 38.01], [-0.41, -9.29, 37.61], [-1.37, -7.85, 37.46], [-4.29, -8.48, 36.62], [-5.25, -7.04, 36.47], [-0.86, -4.66, 36.07], [-4.24, -5.76, 35.81], [-2.07, -6.61, 35.64], [-3.85, -9.44, 35.22], [-6.57, -7.42, 35.33], [1.01, -9.08, 34.81], [-6.4, -4.68, 34.45], [-2.61, -8.55, 34.37], [1.19, -6.35, 33.92], [-0.51, -6.19, 33.6], [0.2, -8.84, 33.29], [-1.54, -8.85, 33.05], [-5.66, -6.81, 32.72], [-2.9, -5.29, 32.52], [-1.32, -6.02, 32.03], [-1.78, -7.71, 31.73], [-4.54, -5.78, 31.85], [-6.19, -8.75, 31.55], [-4.06, -9.39, 31.21], [-0.46, -5.18, 30.7], [-3.08, -8.08, 30.56], [-4.09, -6.71, 30.49]], "largest_force_eV_per_A": 0.072}, "run_times": ["structure search with the learned potential PET-MAD and D3 (234 atoms): 366 s on 16 vCPUs (Intel Xeon).", "r²SCAN+rVV10 potentials and edges of a bulk crystal in our DFT code, 2 runs (2 to 24 atoms): 3 to 5 s each on 16 vCPUs (AMD EPYC).", "HSE06 band edges of a bulk crystal in our DFT code, 2 runs (2 to 24 atoms): 4 to 12 s each on 16 vCPUs (AMD EPYC).", "r²SCAN+rVV10 relaxation of a slab in our DFT code, 3 runs (90 to 234 atoms): 120 to 731 s each on 16 vCPUs (AMD EPYC, Intel Xeon).", "r²SCAN+rVV10 single point of a slab in our DFT code, 3 runs (90 to 234 atoms): 63 to 462 s each on 16 vCPUs (AMD EPYC)."]}